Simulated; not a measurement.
{"reaction": "MoO2Br2 + HOSiH2OSiH2OH → MoO2(OSiH2OSiH2OH)Br + HBr", "site": "HOSiH2OSiH2OH stands for a pair of neighbouring silanols. The surface is silica.", "what": "Exchange. It was sought as a relay, in which the first OH binds to the molecule's centre and gives its H to the second OH, which gives its own to the ligand.", "about": "In area-selective deposition, unwanted growth often starts at a few sites or flaws of the surface that should stay bare. This is one first reaction at such a site, of a precursor, a fragment of one, an inhibitor, a co-reactant or a by-product. The second reactant is a small molecule that stands for one site of a surface, and its other groups only cap the bonds that would go on into the solid. It's free in the gas, so it lacks the solid's stiffness, crowding and neighbouring sites, and a cap that bends round and binds can set a value or a trend. Each molecule is taken as a monomer, though some dimerise, as many of Al's do. The entropies and rates are those of two free molecules, so they don't give a chance of sticking to a surface. The reaction was listed by rule, so the same pair may react faster in another way, and its molecules may never have been made. A complex may be held by a cap, and needn't be the lowest. Formulas show which atoms were joined at the start, and no multiple bonds.", "method": {"program": "PySCF 2.15.1, in Gaussian basis sets with density fitting. Elements beyond Kr have scalar-relativistic core potentials, and lighter ones no relativity.", "search": "The learned potential OrbMol-v2 searched each molecule's shapes, conformers and spins. It sought the path from random guesses with the bonds half made, and by drawing the free molecules together, and followed each saddle down on both sides. Isomers of one complex are taken to interconvert freely.", "structures": "The lowest few forms of each molecule and the lowest path's saddles were relaxed in ωB97X-D3(BJ), in def2-TZVP with def2-SVP on C and H. So were that path's intermediates, and the reactants' complex and the deepest one where the potential binds them by over 34 kJ/mol, in one whole spin. That functional also gave the harmonic vibrations (by finite differences), the dipoles, the Mayer bond orders and the Hirshfeld charges, whose free atoms are spherical, spin-restricted Hartree–Fock ones.", "energies": "Single points on those structures in def2-TZVPD, with no counterpoise correction. ωB97M-V is the main method, and each molecule has the spin that is lowest in it. Open shells are unrestricted, and so is a singlet saddle, pair's complex or molecule with a partly filled d shell, where ωB97X-D3(BJ) finds that lower. Those states were tested for stability only in that functional, from which the others start. The d⁰ molecules of Cr, Ru and Os were tested too, unless a doubt says otherwise, but are taken as open shells only where all four functionals prefer that by 8 kJ/mol or more, since exact exchange favours it. Other singlet molecules are restricted and untested. r²SCAN has no exact exchange, and usually puts barriers too low. Spin–orbit coupling is left out, but for the levels of free O, OH and halogen atoms, which are from separate first-order PBE0 runs in our DFT code.", "CCSD(T)": "On restricted Hartree–Fock orbitals with a frozen core, in def2-TZVPP, plus MP2's change on going to def2-QZVPP. It isn't extrapolated to a complete basis. Transition metals' outer s and p shells, and the d shells of Ga to Br and In to I, are correlated in these valence bases with no counterpoise correction, which overbinds their saddles and complexes (by up to 26 kJ/mol, or 39%, in a few tests in MP2).", "thermal_terms": "Ideal gases at 1 bar, of rigid rotors with unscaled harmonic vibrations, each in one conformer. The entropy of modes under about 100 cm⁻¹ is damped by Grimme's formula. All the methods share these terms."}, "known_errors": ["Against measurements on small molecules, ωB97M-V missed three of our five marks. Its reaction enthalpies are off by 7 kJ/mol on average (8%) in 27 cases with no transition metal, which passed, and by 20 (24%) in 14 with one, which missed. Its 16 rates of abstraction are off threefold on average, which passed. Its 12 other rates are off twentyfold, and their changes between like cases by 106%, which missed. The worst are its only two of transition metals: Ti(NMe2)4 with NH3 is ten million times too slow, for no known reason, and Fe(CO)4 with H2, which changes spin, 20,000 times too fast. Its 20 activation energies are off by 7 kJ/mol (42%), which missed. In that order CCSD(T), which lacks that Ti case, is off by 6%, 16%, elevenfold, eightfold and 21%. Four more cases have no calculated rate. Nearly all the rates are of silanes and germanes, and none is of Mo, W, Ru, Rh or Ir, nor of an exchange between centres, a silylation, an addition to an oxo or a transfer of O.", "In 47 random cases with a rate, most of them small, a separate search from other random starts gave one over ten times higher in 1 (2%), by 300,000 times, and over ten times lower in 2.", "DFT refines only the potential's lowest saddle for a stage, unless that fails. ", "No site's model was checked against a measurement on a surface. So a small difference between two sites may be chance."], "molecules": {"MoO2Br2": {"spin": "singlet", "reacting_bonds": ["Mo–Br 2.38 Å, order 1.03"], "charges_e": ["Mo +0.83"], "dipole_D": 1.25, "symmetry_number": 2}, "HOSiH2OSiH2OH": {"spin": "singlet", "reacting_bonds": ["H–O 0.97 Å, order 0.93", "H–O 0.96 Å, order 0.94"], "dipole_D": 2.44, "symmetry_number": 1}, "MoO2(OSiH2OSiH2OH)Br": {"spin": "singlet", "reacting_bonds": ["Mo–O 1.87 Å, order 0.84", "H–O 0.96 Å, order 0.92"], "charges_e": ["Mo +0.92"], "dipole_D": 3.94, "symmetry_number": 1}, "HBr": {"spin": "singlet", "reacting_bonds": ["H–Br 1.42 Å, order 0.99"], "dipole_D": 0.95, "symmetry_number": 1}}, "reaction_enthalpy_at_298_K_kJ_mol": {"ωB97M-V": -14.0, "PW6B95-D3(BJ)": -8.8, "PBE0-D3(BJ)": -3.0, "r²SCAN-D4": -7.8, "CCSD(T)": -9.0, "range": "11.0 kJ/mol, 129% of their mean size", "signs": "agree"}, "of_which_zero_point_kJ_mol": -9.0, "reaction_entropy_at_298_K_J_mol_K": -49.1, "ωB97M-V_reaction_free_energy_at_1_bar_kJ_mol": {"100 °C": 4.5, "200 °C": 9.5, "300 °C": 14.4, "400 °C": 19.2}, "paths": [{"whole_spin": "singlet", "tries": 176, "path": "The lowest found, which DFT didn't confirm whole, so it has no rate. A lower one may exist.", "stages": [{"no_saddle_in_DFT": "The potential has one between the reactants' complex and the products' complex. DFT converged no saddle from it.", "electronic_energy_of_the_potentials_saddle_over_the_free_reactants_kJ_mol": {"ωB97M-V": 26.1, "PW6B95-D3(BJ)": 32.2, "PBE0-D3(BJ)": 23.8, "r²SCAN-D4": 22.1, "range": "10.1 kJ/mol, 39% of their mean size", "signs": "agree"}}], "lowest_complexes_found": [{"what": "the reactants' complex", "enthalpy_over_the_free_reactants_at_298_K_kJ_mol": {"ωB97M-V": -73.2, "PW6B95-D3(BJ)": -69.7, "PBE0-D3(BJ)": -61.5, "r²SCAN-D4": -57.4, "range": "15.8 kJ/mol, 24% of their mean size", "signs": "agree"}, "entropy_at_298_K_J_mol_K": -213.5, "parting": ["Mo–Br 2.52 Å, order 0.86", "H–O 0.97 Å, order 0.90", "H–O 0.97 Å, order 0.90"], "forming": ["Mo–O 2.40 Å, order 0.22", "H–Br 2.59 Å, order 0.03", "H–O 3.32 Å, order 0.00"], "other_bonds_between_the_two": ["Mo–O 2.40 Å, order 0.22"], "charge_on_the_first_reactants_atoms_e": -0.14}]}], "doubts": ["Only paths on which the neighbouring OH passes the proton on were sought here, and the direct one may be lower.", "Some of these results are doubtful; see the notes after them."], "notes_on_the_results": {"doubts": ["In the product the new group has bent back and binds the metal again (Mo–O 2.56 Å, order 0.18), which lowers its enthalpy and entropy. A surface may not allow that, unless it's by a neighbouring group of the site itself."]}, "run_times": ["search over shapes, conformers and spins, with the learned potential OrbMol-v2, 4 runs (2 to 14 atoms): 14 to 58 s each on 4 vCPUs (AMD EPYC, Intel Xeon).", "ωB97X-D3(BJ) relaxations and vibrations, and single points in four functionals, in PySCF, 2 runs (5 to 11 atoms): 267 to 280 s each on 8 vCPUs (AMD EPYC).", "ωB97X-D3(BJ) relaxations and vibrations, and single points in four functionals, in PySCF (14 atoms): 2,847 s on 16 vCPUs (AMD EPYC).", "ωB97X-D3(BJ) relaxations and vibrations, and single points in four functionals, in PySCF (2 atoms): 10 s on 4 vCPUs (AMD EPYC).", "search for a reaction's path, with the learned potential OrbMol-v2, 2 runs (16 atoms): 484 to 570 s each on 16 vCPUs (AMD EPYC).", "ωB97X-D3(BJ) saddle search and vibrations, and single points in four functionals, in PySCF (16 atoms): 13,791 s on 16 vCPUs (AMD EPYC).", "ωB97X-D3(BJ) relaxation of a complex, its vibrations, and single points in four functionals, in PySCF (16 atoms): 2,006 s on 16 vCPUs (AMD EPYC).", "CCSD(T) in a triple-zeta basis, and MP2 in that and a quadruple-zeta one, in PySCF, 2 runs (5 to 11 atoms): 599 to 796 s each on 8 vCPUs (AMD EPYC).", "CCSD(T) in a triple-zeta basis, and MP2 in that and a quadruple-zeta one, in PySCF (14 atoms): 4,869 s on 32 vCPUs (AMD EPYC).", "CCSD(T) in a triple-zeta basis, and MP2 in that and a quadruple-zeta one, in PySCF (2 atoms): 6 s on 4 vCPUs (AMD EPYC)."]}